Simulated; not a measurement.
{"film": "amorphous In–Ga oxide (In:Ga = 1:2)", "defect": "one Cl in place of an O", "series": "Cl atoms in place of O in amorphous In–Ga oxide (In:Ga = 1:2), from site to site", "method": "Plane-wave PAW DFT in our DFT code, at the one k-point (¼, ¼, ¼) and at the film's own fixed lattice. r²SCAN found the structures, with the middle of a smooth cutoff at 330 eV in the searches and then at 540 eV. HSE06, DD-PBE0 and HISS are single points at those structures, at 510 eV. DD-PBE0 has 1/ε∞ = 0.284 of exact exchange, by the film's calculated ε∞, and HISS is a double range-separated hybrid. An even number of electrons was relaxed without spin, and then tested for a lower magnetic state in r²SCAN, but not in the hybrids. \"HSE06, relaxed\" is no single point, but has each structure converged again in HSE06. At each charge DFT relaxed starting structures about the site. Where a first round of those gave a form of the wanted sort, with an even number of electrons, a learned potential proposed more. The lowest form of that sort was taken, which needn't be the lowest in the cell. Where hops were searched, it then settled, step by step, into any lower minimum that it reaches with its charge kept, either over less than 0.2 eV or, if that minimum is no hop away, by a way no higher than its lowest hop. The film wasn't annealed about it. At +1 it's the ion Cl⁻ at the chosen O's site, or within 2.5 Å of it. At −1, r²SCAN searched for a form that traps two further electrons on metals, of which one lies within 4.2 Å of that site or of the ion. Where there is none, or the level (+1/−1) lies over the conduction edge, it's a shallow donor as far as this search shows, and any such trap is at most metastable. Its starts had the ion at or beside its site, so that form and level are for an ion that has had no time to diffuse away. Parting into a neutral vacancy and a distant ion is often lower, and is estimated apart, where both were calculated. That adds the vacancy's formation energy to that of the added ion that is its cell's lowest in r²SCAN, with no interaction or barrier. Charge 0 wasn't searched, since all three traps of one electron that we tested gave it to the band in a larger cell. A hop moves the defect by over 1.5 Å, or changes which anions are bonded to each other. It keeps its charge all the way, and in r²SCAN has a barrier back of at least 0.15 eV. Ways on which the charge leaves for a band weren't aimed at, and don't count. A move of under 2.5 Å counts only if the ion both loses a metal and gains one. Changing places with an O was hardly searched. A hop may only cross the void that it's in, and leaving that can take several times as much, so the lowest doesn't show how mobile it is. Its hops were aimed at places between the film's atoms. Most leave its own site vacant, though an O may move in. Those by way of a second vacancy, which may be far lower, weren't searched. A hop's barrier is r²SCAN's highest saddle over the start, with no zero-point energy or correction for images. Where it has several, those within 0.1 eV of that one were tested too, and some lower ones, as where its prefactor is large. Its rate adds the waiting time over any of them that lengthens the wait by a quarter or more in some method. An untested one may still be the slowest. A rate is along that one way, and counts no time in any minimum but the start. A hop's end may fall further. A single hop may be undone, so these aren't the activation energies of diffusion. Climbing-image nudged elastic bands (NEBs) ran towards the likeliest neighbouring minima. A saddle was sought at each hump, and any that converged was relaxed down both sides, until saddles, or NEBs with no hump, joined the two ends, or a few rounds had run. The lowest hops found are given, with each sort of end in turn. Rates are from harmonic transition-state theory with quantum modes and no thermal expansion, times Skodje and Truhlar's tunnelling factor for a parabolic barrier. A prefactor is one saddle's rate divided by exp(−barrier/kT), so it includes the zero-point energy, which the barrier leaves out. Every method's rate has r²SCAN's prefactor, in which any other mode within 15 cm⁻¹ of zero counts as 15. The modes are the whole cell's, at the lower cutoff. Structures and charges are r²SCAN's. A way that was still unjoined after a few rounds of NEBs was dropped, unless those put it under every joined hop, in which case more were run. In, Ga and Zn count as bonded to O, F or N within 2.65, 2.35 and 2.5 Å, and to Cl within 0.35 more. Two anions are bonded within 2.1 Å, or 2.3 with Cl. A metal's count of O leaves out an added O₂. Its bond to O is broken or made if it passes that length by 0.15 Å on both sides.", "film's_making": "The film is modelled by 8 cubic, periodic and stoichiometric cells of 180 atoms, with no surface and no hydrogen of their own. A learned potential cooled each from a melt, at 10 K/ps from 1,900 to 700 K, at no pressure. r²SCAN relaxed the cells to zero pressure, though a cube keeps a shear stress of about 1 GPa, and aged them: it put a vacancy (neutral, and +2) or a proton at each O, or a hydride beside each metal atom, relaxed, undid that and relaxed again, and kept any form that was over 0.04 eV lower with no O–O or metal–metal bond. A wider search can still find lower ones. A sputtered or ALD film isn't made so, and its structure may differ.", "known_errors": "At 14 sites of seven such defects in two compositions, r²SCAN's search was repeated with about twice the starts and paths. Two, of F and Cl in an O's place, found lower starts and hadn't ended. Of the others' 14 lowest barriers, eight stayed within 0.05 eV, and six fell, by 3 to 23%, so a lower hop is often missed. Converged again in cells four times as large, in r²SCAN at the lower cutoff, 13 barriers moved by 0.06 eV (root mean square; 4% of their mean), and one of them by about 20%. Another, which moves 26 atoms, didn't converge there. At the same structures, 94 r²SCAN barriers, none of them O₂'s, differed in VASP by 0.05 eV (root mean square; 4% of their mean), and the oxide ion's by 9%. Against the RPA at the same structures, 131 barriers of F, Cl, N₂ and the oxide ion differed by 8% in r²SCAN, 4% in HSE06, 5% in DD-PBE0 and 14% in HISS (root mean squares, over their mean of 1.3 eV). These defects' prefactors weren't tested, and nor was the harmonic approximation.", "lab_check": "We know of no measured barrier or rate that is surely this defect's, so these values are unchecked.", "cell": {"atoms": "In24 Ga48 O108", "side_Å": 13.1, "film's_density_g/cm³": 5.82}, "site": "cell 2, site 166 (Ga4), an O that was chosen at random, apart from its cell's others", "charges": [{"charge": "+1", "start": {"it_is": "a chloride ion", "its_anions": [{"atom": "Cl", "its_metals_(and_how_many_O_each_has)": "Ga at 2.25 Å (3 O), Ga at 2.39 Å (4 O)", "Bader_charge_e": -0.66}]}, "search": "54 relaxations at neighbouring places, 31 NEBs and 29 saddles, some of which may be the same", "hops": [{"hop": "Cl moves to another place", "its_move_Å": 2.04, "its_metals": {"kept": "Ga", "lost": "Ga", "gained": "In"}, "from_its_site_at_the_start_and_the_end_Å": [0.8, 2.2], "an_O_ends_within_1_Å_of_where_it_was": false, "saddles_on_the_way": 2, "film's_change": {"furthest_move": "O by 3.11 Å", "move_over_0.5_Å": "6 O, 1 Cl, 1 Ga and 1 In", "bonds_broken": "3 In–O and 4 Ga–O", "bonds_made": "4 In–O and 3 Ga–O"}, "saddle": {"its_unstable_mode_moves_most": "Ga", "its_anions": [{"atom": "Cl", "its_metals_(and_how_many_O_each_has)": "Ga at 2.34 Å (3 O), Ga at 2.63 Å (4 O)", "Bader_charge_e": -0.69}], "moving_O's_metals": "Ga at 1.78 Å (3 O), Ga at 1.92 Å (5 O)", "atoms_within_3.5_Å_of_the_moving_O_xyz": "O 0.00 0.00 0.00; Ga -0.70 -0.04 -1.63; Ga -0.82 -0.72 1.58; O -0.59 1.17 2.15; Ga 2.38 1.22 0.28; O -0.82 -2.44 0.79; O 0.40 -1.31 -2.37; O 2.20 0.22 1.79; O 1.30 2.53 -0.28; Ga 1.36 -2.34 -1.20; Cl -2.63 -1.29 -1.19; O 2.00 -2.54 0.55; O 0.39 -1.12 3.07; In 0.03 3.12 1.29; Ga 0.96 0.86 3.14; O -1.50 1.07 -2.85", "imaginary_wavenumber_cm⁻¹": 59}, "end": {"it_is": "a chloride ion", "its_anions": [{"atom": "Cl", "its_metals_(and_how_many_O_each_has)": "Ga at 2.34 Å (3 O), In at 2.71 Å (4 O)", "Bader_charge_e": -0.67}]}, "end_over_the_start_eV": {"r²SCAN": 0.14, "HSE06": 0.13, "DD-PBE0": 0.11, "HISS": 0.05}, "barrier_eV": {"r²SCAN": 1.3, "HSE06": 1.25, "DD-PBE0": 1.25, "HISS": 1.22, "HSE06, relaxed": 1.24}, "barrier's_range_across_methods": {"eV": 0.08, "percent_of_their_mean": 7}, "zero-point_change_eV": 0.0, "rates": {"100 °C": {"prefactor_THz": 170.0, "log10_of_the_rate_per_second": {"r²SCAN": -3.4, "HSE06": -2.7, "DD-PBE0": -2.6, "HISS": -2.3, "HSE06, relaxed": -2.6}, "range_in_decades": 1.1}, "250 °C": {"prefactor_THz": 190.0, "log10_of_the_rate_per_second": {"r²SCAN": 1.7, "HSE06": 2.2, "DD-PBE0": 2.3, "HISS": 2.5, "HSE06, relaxed": 2.3}, "range_in_decades": 0.8}, "400 °C": {"prefactor_THz": 210.0, "log10_of_the_rate_per_second": {"r²SCAN": 4.6, "HSE06": 4.9, "DD-PBE0": 5.0, "HISS": 5.2, "HSE06, relaxed": 5.0}, "range_in_decades": 0.6}}, "notes": ["At the end, relaxing in HSE06 led to another structure, with a move of 0.8 Å, so that has no value."]}], "barriers_of_the_other_hops_that_were_found,_in_r²SCAN_at_the_lower_cutoff_eV": [2.19, 2.26, 2.71], "notes": ["While its hops were searched, it settled 0.26 eV under the first search's lowest form, in r²SCAN, and they start from there.", "r²SCAN's search also met a minimum 0.68 eV under the start, with the defect 3.2 Å away and 30 of the atoms moved by over 0.5 Å. That may be a gain of the film's own."]}], "note_on_the_runs": "A run of rough relaxations has up to four, with the time of all and the steps of the longest.", "run_times": ["rough r²SCAN relaxations of a search, in our DFT code, 15 runs (180 atoms): 272 to 1,128 s each on 4 vCPUs (AMD EPYC, AMD EPYC 9755, Intel Xeon).", "rough r²SCAN bands, with their saddles and descents, in our DFT code, 31 runs (180 atoms): 193 to 4,485 s each on 4 vCPUs (AMD EPYC, AMD EPYC 9755, Intel Xeon).", "r²SCAN saddle search and single point, in our DFT code (180 atoms): 352 s on 8 vCPUs (AMD EPYC 9755).", "single points in HSE06, DD-PBE0, HISS, with the search for lower states, in our DFT code, 2 runs (180 atoms): 40 to 44 s each on one H100.", "HSE06 saddle search and single point, in our DFT code (180 atoms): 32 s on one H100.", "r²SCAN relaxation and single point, in our DFT code (180 atoms): 569 s on 8 vCPUs (Intel Xeon).", "HSE06 relaxation and single point, in our DFT code (180 atoms): 31 s on one H100.", "the whole cell's rough r²SCAN force constants, by finite differences, in our DFT code, 2 runs (180 atoms): 195 to 207 s each on one H100."]}